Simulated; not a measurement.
{"formula": "K2Ir(IO3)6", "space_group": "R-3", "property": "magnetic ground state among collinear orders", "method": {"name": "r²SCAN", "program": "The DFT code, and the DFT code for spin–orbit coupling, in r²SCAN's locally collinear form", "known_error": "On insulators without a U in our tests, it told rightly whether a magnet has a net moment or is an antiferromagnet in 124 of 135, missed measured ordered moments by 0.4 μB on average, and gave an order to 9 of 22 that really have none. Its competing phases and elements may have used any of our builds. Put on one zero, their energies agreed within 0.13 meV per atom in nine of ten, but about one magnetic run in fifty ended in another state."}, "notes": ["The moments are spins alone, and a site's is that within a sphere whose radius is about 0.4 of its atom's shortest bond. That holds only a third to three quarters of a 4d or 5d ion's spin.", "A label such as O3 counts that element's sites, in the structure's order.", "The values with spin–orbit coupling rest on a further run, with no atom moved and the spins started along c. All the others leave it out.", "The magnetic orders were compared without spin–orbit coupling, which is strong on Ir, and can change which is lowest."], "caution": "Some of these results are doubtful; see the notes after them.", "values": {"magnetic_order": "antiferromagnetic", "kind_of_order_is_decided_in_this_method": true, "net_moment_μB_per_formula_unit": 0.0, "site_moments_μB": {"Ir": [0.48, -0.48], "O3": [0.04, -0.04]}, "with_spin_orbit": {"sizes_of_spin_moments_μB": {"Ir": 0.18}}, "without_it_on_the_same_k_points": {"sizes_of_spin_moments_μB": {"Ir": 0.48}}, "list_of_orders": [{"order": "the ground state's order (spins opposed in all of the Ir–Ir pairs at 7.52 Å)", "energy_meV_per_magnetic_atom": -1.4}, {"order": "spins opposed in 2/3 of the Ir–Ir pairs at 7.52 Å", "energy_meV_per_magnetic_atom": -0.9}, {"order": "spins opposed in 1/3 of the Ir–Ir pairs at 7.52 Å", "energy_meV_per_magnetic_atom": -0.4}, {"order": "parallel spins", "energy_meV_per_magnetic_atom": 0}]}, "structure": {"cell": {"a": 11.248, "c": 11.377}, "sites": [["K", "6c", 0, 0, 0.3255], ["Ir", "3a", 0, 0, 0], ["I", "18f", 0.0177, 0.4093, 0.7748], ["O", "18f", 0.0556, 0.5728, 0.3608], ["O", "18f", 0.0677, 0.5404, 0.1187], ["O", "18f", 0.0912, 0.164, 0.1039]], "relaxed_in": "r²SCAN", "starting_structure": "a guess, made by putting other elements into another crystal's structure, and relaxing or resizing it with learned potentials"}, "ground_state": {"method": "r²SCAN", "program": "The DFT code, and the DFT code for spin–orbit coupling, in r²SCAN's locally collinear form", "energy_above_hull_meV_per_atom": 0}, "notes_on_the_results": {"notes": ["By their coarse meshes of k-points, the list's energies can be several meV off.", "Spins are opposed in all of the Ir–Ir pairs at 7.52 Å and in none at 9.98 Å. The spins form alternating (001) layers, 3.8 Å apart. With its spins parallel, the net moment is 1.00 μB per formula unit, which counts the spin outside the spheres too. The spins lie 7.5 Å or more apart and hardly couple, so they would be paramagnetic at all but the lowest temperatures.", "This is the lowest state found from five collinear starts. The list's distances and energies, per Ir, are from rougher runs with fewer k-points, on the structure relaxed from parallel spins. With the full k-points, and relaxed only where that promised a gain, this state lies 1.4 meV per Ir below parallel spins. Relaxing this order promised next to no gain, so its structure is the one to which the parallel start relaxed. The list leaves out the state without moments, which lies at +268.", "Holding a net 3 μB per Ir in place of 1 costs 2.6 eV with no atom moved, so that wasn't relaxed. Holding a net 5 μB per Ir in place of 1 costs 4.8 eV with no atom moved, so that wasn't relaxed.", "Without a U, the gap in r²SCAN of a compound with moments on an open d shell can be several times too narrow.", "The two runs' gaps are 0.62 eV with the coupling and 0.61 eV without it. The gap with the coupling is given as it stands, so its difference from the ground state's own gap includes the change of PAW data.", "With spin–orbit coupling, Ir's spin density can point many ways within each atom, and r²SCAN has no unique form for that. The run with it takes the locally collinear form, which follows the spin's direction at each point. The gap and Ir's spin can depend strongly on that choice, and on the code. The projected form, which is the DFT code's default and takes only the spin along one axis, tends to give narrower gaps, and the multicollinear form wider ones. None is known to be the most accurate.", "The integral of the spin density's size, whatever its direction, is 1.10 μB per formula unit with the coupling and 1.11 without it."]}}